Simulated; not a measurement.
{"material": "I4/mmm Pt₂Si(101) on I4/m Ga₂Te₅(100)", "family": "metals on semiconductors and insulators", "design": {"substrate": "Ga2Te5", "film": "Pt2Si", "fit": 1}, "method": "One abrupt interface between two stoichiometric slabs in vacuum, at 0 K, with the film strained to the substrate. Indices are on the axes of each space group's standard setting. Each crystal was relaxed beforehand in r²SCAN+rVV10 in VASP. The learned potential PET-MAD ranked its faces and endings, and with D3 chose the arrangement, and but for magnetic metals and some other magnets set the film's thinning and inner displacements and each slab's far face, which DFT holds as they are. r²SCAN+rVV10 in our DFT code (PAW, 480 eV, dipole correction) relaxed up to 6 Å on each side of the interface, and the same atoms of each slab alone, for up to three pairs of endings. The values are those of the pair with the highest work of separation less the cost of its two cuts, which is the potential's less what the bare slabs gain in DFT. Band edges are those of the unstrained bulk crystals in HSE06, plus any spin–orbit shift from r²SCAN in VASP, lined up by the atoms' potentials in each slab's middle, and followed to the interface along any field there.", "check_against_measurements": {"summary": "The barriers were compared with published measurements on 249 pairs, whatever face was measured and with a pair's two barriers related by its measured gap, and were 0.45 eV off for electrons and 0.53 for holes (root mean square), with the largest misses on wide gaps. Their differences between two substrates under one metal beat predicting none, though for electrons only narrowly without the gaps of over 5 eV, but those between two metals on one substrate didn't: they were 0.44 eV off against 0.38, though 70% of those measured at 0.2 eV or more had the right sign. The works were compared with those of 62 pairs, mostly from liquid drops on ceramics or glass and then raised by 28% (the median by which the solid metals' calculated surface energies exceed their liquids' measured surface tensions), and were 0.76 J/m² too high on average, most of all on nitrides, SiC and diamond, and their differences were worse than predicting none (1.04 against 0.54 J/m²). The dipole is unchecked. Where two metals' barriers were calculated to differ by 0.65 eV or more, the measured difference was typically a third of that, so a ranking of metals is the calculation's, and may not hold in real contacts. The 25 electron barriers that were calculated at 0.6 eV or less, with 1.5 eV or more for holes, were 0.5 eV too low on average. About a fifth of the library was added after this comparison: most of its magnets, ordered alloys and semimetals, every crystal of over 24 atoms, and those with Pr, Nd or a noble gas. Eleven electron barriers with those metals, seven of them Cr's, were then 0.77 eV off, or 0.43 without Cr on BN, which was 2.2 eV too low. Three more were stopped unfinished.", "properties": {"electron barrier": {"bar": "missed, with an error in a change of substrate of 0.63 eV, against a bar of 0.40 and 1.31 for predicting no change", "least_change_taken_as_resolved": "0.65 eV"}, "hole barrier": {"bar": "missed, with an error in a change of substrate of 0.80 eV, against a bar of 0.40 and 1.71 for predicting no change", "least_change_taken_as_resolved": "0.8 eV"}}, "failed": {"a barrier's change between two metals on one substrate": "an error of 0.44 eV, against a bar of 0.40 and 0.38 for predicting no change", "work of separation": "an error in a change of 1.04 J/m², against a bar of 0.45 and 0.54 for predicting no change"}}, "known_limit": "Against measurements of liquid metals on crystals with a gap, this method's works of separation did worse than predicting no change. They are those of ideal, clean faces, and can be many times the measured ones, above all on diamond, SiC and nitrides.", "warnings": ["Nothing tests how far the two crystals would react in time, or whether this interface could be grown. Other faces, endings or oxygen contents can give very different values."], "substrate": {"formula": "Ga2Te5", "space_group": "I4/m", "lattice_lengths_A": [8.016, 8.016, 6.861], "face": "(100)", "cells_in_the_ending": 1, "outer_planes_before_relaxing": "Te₂, Ga₂Te at 1.5 Å, Te₂ at 2.9 Å", "on_the_relaxed_bare_face": "each element's outermost atom lies at a depth of 0.0 Å for Te and 1.4 Å for Ga", "hse06_gap_eV": 1.5, "r2scan_rvv10_gap_without_spin_orbit_coupling_eV": 1.18, "spin_orbit_coupling_included": true, "bare_ionisation_energy_eV": 5.89, "bare_electron_affinity_eV": 4.39}, "film": {"formula": "Pt2Si", "space_group": "I4/mmm", "lattice_lengths_A": [3.938, 3.938, 5.954], "face": "(101)", "cells_in_the_ending": 1, "outer_planes_before_relaxing": "Pt, Si at 0.8 Å, Pt at 1.6 Å", "on_the_relaxed_bare_face": "each element's outermost atom lies at a depth of 0.0 Å for Pt and 0.5 Å for Si", "note": "The lattice lengths are the unstrained crystal's, and the bare levels the strained film's.", "bare_work_function_eV": 4.95}, "fit": "4 cells of Pt₂Si(101) on 1 of Ga₂Te₅(100), with [1-3-1] along [001], in 55.0 Å² and 90 atoms; the film is strained by +1.0% and −3.1% in the plane and +1.3% along its normal", "values": {"electron_barrier_eV": 1.03, "hole_barrier_eV": 0.46, "work_of_separation_J_per_m2": 1.07, "shortest_distance_across_A": 2.53, "interface_dipole_eV": -0.48}, "standard_errors": {}, "definitions": {"electron_barrier_eV": "The substrate's conduction edge less the Fermi level.", "hole_barrier_eV": "The Fermi level less the substrate's valence edge.", "work_of_separation_J_per_m2": "The energy to part the interface into two relaxed slabs, with the film still strained.", "shortest_distance_across_A": "The shortest distance between an atom of the substrate and one of the film.", "interface_dipole_eV": "How far joining raises the film's levels against the substrate's, from where a common vacuum level puts them."}, "search": ["the learned potential PET-MAD, with D3's dispersion, relaxed 32 placings, and has a work of separation of 1.23 J/m² for this one", "Ga₂Te₅ ends, before relaxing and in one cell of its face, in Te₂, Ga₂Te at 1.5 Å, Te₂ at 2.9 Å", "Pt₂Si ends, before relaxing and in one cell of its face, in Pt, Si at 0.8 Å, Pt at 1.6 Å"], "other_endings": [], "bonding": "shortest distance across 2.53 Å (Pt–Ga, the film's atom first); contacts within 1.17 times their covalent radii and 0.7 Å of both atoms' shortest: Pt–Ga 1.8 per nm² at 2.53 Å, Pt–Te 7.3 per nm² at 2.61–2.71 Å", "structure": {"cell_A": [[6.861, 0.0, 0.0], [0.0, 8.016, 0.0], [0.0, 0.0, 50.4]], "symbols": "Te Te Ga Ga Te Te Te Te Te Ga Ga Te Te Te Te Te Ga Ga Te Te Te Te Te Ga Ga Te Te Te Te Te Ga Ga Te Te Te Te Te Ga Ga Te Te Te Pt Si Pt Pt Si Pt Pt Si Pt Pt Si Pt Pt Si Pt Pt Si Pt Pt Si Pt Pt Si Pt Pt Si Pt Pt Si Pt Pt Si Pt Pt Si Pt Pt Si Pt Pt Si Pt Pt Si Pt Pt Si Pt", "substrate_atoms": 42, "positions_from_the_learned_potential_A": [[3.43, 1.29, 7.35], [6.86, 6.47, 7.26], [1.67, 7.83, 8.67], [5.19, 7.83, 8.67], [3.43, 3.82, 8.95], [6.86, 1.38, 10.06], [3.43, 6.61, 10.27], [6.86, 5.33, 11.22], [3.43, 2.45, 11.36], [5.15, 4.01, 12.71], [1.72, 4.01, 12.71], [0.0, 0.0, 12.71], [3.43, 5.49, 14.07], [0.0, 2.64, 14.19], [3.43, 1.36, 15.23], [0.0, 6.53, 15.35], [1.72, 0.0, 16.72], [5.15, 0.0, 16.72], [3.43, 4.01, 16.72], [0.0, 1.48, 18.08], [3.43, 6.65, 18.2], [0.0, 5.37, 19.24], [3.43, 2.52, 19.36], [5.15, 4.01, 20.72], [1.72, 4.01, 20.72], [0.0, 0.0, 20.72], [3.43, 5.49, 22.09], [0.0, 2.64, 22.21], [3.43, 1.36, 23.25], [0.0, 6.53, 23.37], [1.72, 0.0, 24.73], [5.15, 0.0, 24.73], [3.43, 4.01, 24.73], [0.0, 1.37, 26.14], [3.41, 6.63, 26.16], [6.38, 5.14, 27.53], [3.53, 2.48, 27.48], [4.82, 4.01, 29.46], [1.73, 4.09, 28.41], [6.47, 7.52, 29.18], [3.01, 6.02, 29.57], [0.77, 2.2, 30.01], [0.21, 5.53, 43.14], [1.35, 3.52, 42.61], [2.5, 5.53, 41.64], [1.36, 3.52, 40.05], [2.49, 5.51, 39.22], [0.2, 5.51, 38.39], [2.43, 5.4, 36.74], [0.14, 5.39, 35.92], [1.3, 3.36, 35.09], [0.09, 5.32, 33.49], [4.72, 5.34, 32.56], [2.39, 5.37, 32.03], [0.21, 1.52, 43.14], [1.35, 7.53, 42.61], [2.5, 1.52, 41.64], [1.36, 7.52, 40.05], [2.49, 1.5, 39.22], [0.2, 1.5, 38.39], [2.43, 1.39, 36.74], [0.14, 1.38, 35.92], [1.26, 7.39, 35.06], [0.06, 1.38, 33.47], [4.73, 1.3, 32.42], [2.4, 1.33, 31.95], [3.64, 3.52, 43.14], [4.78, 1.52, 42.61], [5.93, 3.53, 41.64], [4.79, 1.51, 40.05], [5.92, 3.5, 39.22], [3.63, 3.5, 38.39], [5.86, 3.39, 36.74], [3.58, 3.39, 35.91], [4.71, 1.38, 35.11], [3.64, 3.33, 33.45], [1.28, 3.36, 32.63], [5.82, 3.31, 31.66], [3.64, 7.53, 43.14], [4.78, 5.53, 42.61], [5.93, 7.53, 41.64], [4.79, 5.52, 40.05], [5.92, 7.51, 39.22], [3.63, 7.51, 38.39], [5.86, 7.4, 36.74], [3.57, 7.4, 35.91], [4.69, 5.39, 35.09], [3.6, 7.42, 33.48], [1.23, 7.37, 32.57], [5.86, 7.28, 31.77]], "relaxed_positions_A": [[3.43, 1.29, 7.35], [6.86, 6.47, 7.26], [1.67, 7.83, 8.67], [5.19, 7.83, 8.67], [3.43, 3.82, 8.95], [6.86, 1.38, 10.06], [3.43, 6.61, 10.27], [6.86, 5.33, 11.22], [3.43, 2.45, 11.36], [5.15, 4.01, 12.71], [1.72, 4.01, 12.71], [0.0, 0.0, 12.71], [3.43, 5.49, 14.07], [0.0, 2.64, 14.19], [3.43, 1.36, 15.23], [0.0, 6.53, 15.35], [1.72, 0.0, 16.72], [5.15, 0.0, 16.72], [3.43, 4.01, 16.72], [0.0, 1.48, 18.08], [3.43, 6.65, 18.2], [0.0, 5.37, 19.24], [3.43, 2.52, 19.36], [5.15, 4.01, 20.72], [1.72, 4.01, 20.72], [0.0, 0.0, 20.72], [3.43, 5.49, 22.09], [0.0, 2.64, 22.21], [3.43, 1.36, 23.25], [0.0, 6.53, 23.37], [1.72, 0.0, 24.73], [5.15, 0.0, 24.73], [3.43, 4.01, 24.73], [0.01, 1.41, 26.12], [3.41, 6.63, 26.16], [6.39, 5.13, 27.5], [3.51, 2.49, 27.48], [4.83, 4.01, 29.43], [1.72, 4.11, 28.43], [6.35, 7.5, 29.16], [3.01, 6.03, 29.6], [0.8, 2.18, 29.98], [0.19, 5.53, 43.15], [1.33, 3.53, 42.63], [2.48, 5.53, 41.66], [1.34, 3.52, 40.07], [2.48, 5.51, 39.23], [0.18, 5.51, 38.41], [2.42, 5.4, 36.76], [0.12, 5.4, 35.92], [1.29, 3.38, 35.12], [0.1, 5.33, 33.49], [4.73, 5.34, 32.53], [2.41, 5.38, 32.05], [0.19, 1.52, 43.15], [1.33, 7.54, 42.63], [2.48, 1.53, 41.66], [1.34, 7.53, 40.07], [2.48, 1.5, 39.23], [0.18, 1.5, 38.41], [2.42, 1.39, 36.76], [0.13, 1.38, 35.92], [1.27, 7.4, 35.07], [0.05, 1.39, 33.48], [4.73, 1.32, 32.37], [2.4, 1.35, 31.93], [3.62, 3.53, 43.15], [4.76, 1.52, 42.63], [5.91, 3.53, 41.66], [4.77, 1.52, 40.07], [5.91, 3.51, 39.23], [3.62, 3.51, 38.41], [5.85, 3.4, 36.76], [3.57, 3.4, 35.92], [4.7, 1.39, 35.13], [3.65, 3.34, 33.47], [1.28, 3.37, 32.64], [5.84, 3.31, 31.65], [3.62, 7.54, 43.15], [4.76, 5.53, 42.63], [5.91, 7.54, 41.66], [4.77, 5.52, 40.07], [5.91, 7.52, 39.23], [3.62, 7.51, 38.41], [5.85, 7.41, 36.76], [3.55, 7.4, 35.91], [4.69, 5.41, 35.09], [3.61, 7.45, 33.48], [1.25, 7.38, 32.56], [5.87, 7.31, 31.78]], "largest_force_eV_per_A": 0.045}, "run_times": ["structure search with the learned potential PET-MAD and D3 (90 atoms): 159 s on 16 vCPUs (AMD EPYC).", "r²SCAN+rVV10 potentials and edges of a bulk crystal in our DFT code (7 atoms): 7 s on 16 vCPUs (Intel Xeon).", "HSE06 band edges of a bulk crystal in our DFT code (7 atoms): 8 s on 16 vCPUs (AMD EPYC).", "r²SCAN+rVV10 relaxation of a slab in our DFT code, 3 runs (42 to 90 atoms): 33 to 154 s each on 16 vCPUs (AMD EPYC, Intel Xeon).", "r²SCAN+rVV10 single point of a slab in our DFT code, 3 runs (42 to 90 atoms): 93 to 329 s each on 16 vCPUs (Intel Xeon)."]}